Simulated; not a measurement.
{"material": "P-3m1 ZrS₂(0001) on P2₁/c Ba₃P₁₄(10-1)", "family": "junctions of semiconductors and insulators", "design": {"substrate": "Ba3P14", "film": "ZrS2", "fit": 1}, "method": "One abrupt interface between two stoichiometric slabs in vacuum, at 0 K, with the film strained to the substrate. Indices are on the axes of each space group's standard setting. Each crystal was relaxed beforehand in r²SCAN+rVV10 in VASP. The learned potential PET-MAD ranked its faces and endings, and with D3 chose the arrangement, and but for magnetic metals and some other magnets set the film's thinning and inner displacements and each slab's far face, which DFT holds as they are. r²SCAN+rVV10 in our DFT code (PAW, 480 eV, dipole correction) relaxed up to 6 Å on each side of the interface, and the same atoms of each slab alone, for up to three pairs of endings. The values are those of the pair with the highest work of separation less the cost of its two cuts, which is the potential's less what the bare slabs gain in DFT. Band edges are those of the unstrained bulk crystals in HSE06, plus any spin–orbit shift from r²SCAN in VASP, lined up by the atoms' potentials in each slab's middle, and followed to the interface along any field there.", "check_against_measurements": {"summary": "The valence offsets were compared with published measurements on 103 pairs, whatever face was measured, and the conduction offsets on 40, many of them derived from measured gaps. They were 0.91 and 0.93 eV off (root mean square). Half of the valence offsets were within 0.38 eV, but 19 missed by over 1 eV, and the worst by 3.9 eV. Sorted afterwards, those with a face that is said to be made neutral by a partly filled plane, or with a warning of a field, did no better than predicting no change, and those with a gap of over 6 eV were about 1.2 eV off. The work and the dipole are unchecked. About a fifth of the library was added after this comparison: most of its magnets, ordered alloys and semimetals, every crystal of over 24 atoms, and those with Pr, Nd or a noble gas.", "properties": {"valence offset": {"bar": "missed, with a mean error in a change of 0.92 eV, against a bar of 0.35 and 1.76 for predicting no change", "least_change_taken_as_resolved": "0.95 eV"}, "conduction offset": {"bar": "missed, with a mean error in a change of 0.70 eV, against a bar of 0.35 and 1.42 for predicting no change", "least_change_taken_as_resolved": "0.95 eV"}}}, "warnings": ["Only those faces of Ba₃P₁₄ that have small cells were tried, so it may have one of lower energy.", "Nothing tests how far the two crystals would react in time, or whether this interface could be grown. Other faces, endings or oxygen contents can give very different values."], "caution": "Some of these results are doubtful; see the notes after them.", "substrate": {"formula": "Ba3P14", "space_group": "P2_1/c", "lattice_lengths_A": [6.536, 12.994, 11.892], "face": "(10-1)", "cells_in_the_ending": 1, "outer_planes_before_relaxing": "P, P at 0.4 Å, Ba at 0.8 Å, P₂ at 1.8 Å (the cut goes through a plane of P₅, and leaves it partly filled, with P)", "on_the_relaxed_bare_face": "each element's outermost atom lies at a depth of 0.0 Å for P and 1.2 Å for Ba", "hse06_gap_eV": 2.43, "r2scan_rvv10_gap_without_spin_orbit_coupling_eV": 1.98, "spin_orbit_coupling_included": true, "bare_ionisation_energy_eV": 5.18, "bare_electron_affinity_eV": 2.74}, "film": {"formula": "ZrS2", "space_group": "P-3m1", "lattice_lengths_A": [3.678, 3.678, 5.856], "face": "(0001)", "cells_in_the_ending": 1, "outer_planes_before_relaxing": "S, Zr at 1.4 Å, S at 2.9 Å", "on_the_relaxed_bare_face": "each element's outermost atom lies at a depth of 0.0 Å for S and 1.4 Å for Zr", "note": "The lattice lengths are the unstrained crystal's, and the bare levels the strained film's.", "hse06_gap_eV": 1.67, "r2scan_rvv10_gap_without_spin_orbit_coupling_eV": 1.17, "spin_orbit_coupling_included": true, "bare_ionisation_energy_eV": 6.87, "bare_electron_affinity_eV": 5.2}, "fit": "11 cells of ZrS₂(0001) on 1 of Ba₃P₁₄(10-1), with [5-4-10] along [101], in 129.8 Å² and 234 atoms; the film is strained by +3.9% and −3.1% in the plane and +0.1% along its normal", "values": {"valence_offset_eV": -0.45, "conduction_offset_eV": -1.21, "work_of_separation_J_per_m2": 0.24, "shortest_distance_across_A": 2.6, "interface_dipole_eV": 1.24, "alignment": "staggered (type II), with the lower conduction edge in ZrS₂ and the higher valence edge in Ba₃P₁₄"}, "standard_errors": {}, "definitions": {"valence_offset_eV": "The film's valence edge less the substrate's.", "conduction_offset_eV": "The film's conduction edge less the substrate's.", "work_of_separation_J_per_m2": "The energy to part the interface into two relaxed slabs, with the film still strained.", "shortest_distance_across_A": "The shortest distance between an atom of the substrate and one of the film.", "interface_dipole_eV": "How far joining raises the film's levels against the substrate's, from where a common vacuum level puts them."}, "search": ["the learned potential PET-MAD, with D3's dispersion, relaxed 32 placings, and has a work of separation of 0.38 J/m² for this one", "Ba₃P₁₄ ends, before relaxing and in one cell of its face, in P, P at 0.4 Å, Ba at 0.8 Å, P₂ at 1.8 Å (the cut goes through a plane of P₅, and leaves it partly filled, with P)", "ZrS₂ ends, before relaxing and in one cell of its face, in S, Zr at 1.4 Å, S at 2.9 Å"], "other_endings": [], "bonding": "shortest distance across 2.60 Å (S–P, the film's atom first); contacts within 1.17 times their covalent radii and 0.7 Å of both atoms' shortest: S–Ba 4.6 per nm² at 3.06–3.44 Å", "structure": {"cell_A": [[9.986, 0.0, 0.0], [0.0, 12.994, 0.0], [0.0, 0.0, 57.6]], "symbols": "P P Ba P P P P P Ba P P P P P P P Ba Ba P P P P P P P Ba P P P P P P P Ba Ba P P P P P P P Ba P P P P P P P Ba Ba P P P P P P P Ba P P P P P P P Ba Ba P P P P P P P Ba P P P P P P P Ba Ba P P P P P P P Ba P P P P P Ba P P S Zr S S Zr S S Zr S S Zr S S Zr S S Zr S S Zr S S Zr S S Zr S S Zr S S Zr S S Zr S S Zr S S Zr S S Zr S S Zr S S Zr S S Zr S S Zr S S Zr S S Zr S S Zr S S Zr S S Zr S S Zr S S Zr S S Zr S S Zr S S Zr S S Zr S S Zr S S Zr S S Zr S S Zr S S Zr S S Zr S S Zr S S Zr S S Zr S S Zr S S Zr S S Zr S S Zr S S Zr S", "substrate_atoms": 102, "positions_from_the_learned_potential_A": [[2.06, 5.46, 7.05], [2.89, 3.46, 7.42], [9.08, 4.78, 8.26], [4.71, 3.88, 8.58], [1.55, 2.73, 9.01], [2.1, 6.17, 9.06], [8.72, 8.34, 9.24], [6.65, 7.5, 9.46], [9.95, 12.92, 10.02], [3.83, 5.17, 10.04], [6.99, 0.93, 10.27], [1.7, 4.38, 10.42], [8.32, 6.6, 10.65], [8.81, 10.0, 10.6], [7.95, 2.84, 10.77], [5.65, 8.83, 10.82], [3.97, 2.03, 11.21], [1.33, 8.31, 11.75], [9.69, 2.36, 12.02], [7.35, 9.34, 12.09], [6.57, 3.61, 12.27], [6.95, 0.13, 12.29], [3.65, 11.07, 12.41], [8.29, 7.41, 12.63], [1.54, 11.88, 12.69], [5.14, 6.48, 12.98], [8.66, 1.06, 13.41], [1.96, 5.66, 13.6], [6.59, 1.92, 13.64], [3.25, 12.89, 13.71], [3.72, 9.43, 13.84], [2.86, 3.7, 13.98], [0.6, 10.6, 14.12], [8.87, 4.54, 14.39], [6.34, 11.03, 14.95], [4.63, 4.1, 15.21], [2.36, 10.2, 15.36], [1.5, 2.93, 15.5], [1.98, 6.39, 15.63], [8.62, 8.42, 15.7], [3.27, 12.17, 15.73], [6.5, 7.6, 15.95], [0.1, 0.0, 16.3], [3.69, 5.39, 16.65], [6.92, 0.83, 16.87], [1.57, 4.57, 16.9], [8.21, 6.6, 16.97], [8.69, 10.06, 17.1], [7.83, 2.8, 17.24], [5.57, 8.89, 17.39], [3.85, 1.96, 17.66], [1.32, 8.46, 18.21], [9.59, 2.39, 18.48], [7.33, 9.29, 18.63], [6.47, 3.56, 18.77], [6.94, 0.11, 18.9], [3.6, 11.07, 18.97], [8.24, 7.32, 19.0], [1.48, 11.89, 19.22], [5.07, 6.5, 19.57], [8.66, 1.1, 19.92], [1.9, 5.67, 20.14], [6.54, 1.92, 20.17], [3.2, 12.89, 20.24], [3.67, 9.43, 20.37], [2.81, 3.7, 20.51], [0.55, 10.6, 20.66], [8.82, 4.54, 20.93], [6.29, 11.03, 21.48], [4.57, 4.1, 21.75], [2.31, 10.2, 21.9], [1.45, 2.93, 22.04], [1.98, 6.36, 22.16], [8.63, 8.4, 22.25], [3.2, 12.17, 22.28], [6.53, 7.54, 22.38], [0.02, 12.99, 22.97], [3.68, 5.4, 23.22], [6.85, 0.98, 23.39], [1.55, 4.58, 23.46], [8.15, 6.6, 23.59], [8.57, 10.09, 23.6], [7.8, 2.93, 23.86], [5.44, 8.8, 23.69], [3.86, 1.97, 24.15], [1.05, 8.25, 24.52], [9.49, 2.39, 25.14], [7.09, 9.33, 25.02], [6.34, 3.71, 25.32], [6.68, 0.26, 25.41], [3.66, 10.75, 25.3], [7.99, 7.41, 25.57], [1.66, 11.61, 25.89], [5.71, 6.12, 27.58], [8.41, 1.21, 26.55], [6.37, 2.09, 26.72], [3.47, 12.11, 27.07], [3.69, 8.72, 26.21], [0.56, 10.16, 27.03], [7.52, 11.3, 27.84], [2.17, 8.97, 27.79], [3.77, 10.31, 28.35], [0.06, 0.84, 50.55], [0.67, 2.85, 49.12], [8.54, 2.48, 47.69], [0.08, 0.97, 44.76], [0.68, 2.97, 43.33], [8.56, 2.61, 41.89], [0.08, 0.97, 38.9], [0.68, 2.97, 37.47], [8.56, 2.61, 36.03], [0.06, 1.18, 33.07], [0.68, 3.13, 31.52], [8.53, 2.71, 30.11], [7.32, 11.47, 50.55], [7.93, 0.49, 49.12], [5.82, 0.12, 47.69], [7.34, 11.6, 44.76], [7.94, 0.61, 43.33], [5.83, 0.25, 41.89], [7.34, 11.6, 38.9], [7.94, 0.61, 37.47], [5.83, 0.25, 36.03], [7.39, 11.8, 33.2], [7.95, 0.78, 31.66], [5.86, 0.25, 30.17], [3.69, 12.66, 50.55], [4.3, 1.67, 49.12], [2.19, 1.3, 47.69], [3.71, 12.78, 44.76], [4.31, 1.79, 43.33], [2.2, 1.43, 41.89], [3.71, 12.78, 38.9], [4.31, 1.79, 37.47], [2.2, 1.43, 36.03], [3.69, 12.98, 33.07], [4.3, 1.91, 31.51], [2.17, 1.5, 30.11], [8.23, 7.93, 50.55], [8.84, 9.94, 49.12], [6.73, 9.57, 47.69], [8.25, 8.06, 44.76], [8.85, 10.06, 43.33], [6.74, 9.7, 41.89], [8.25, 8.06, 38.9], [8.85, 10.06, 37.47], [6.74, 9.7, 36.03], [8.27, 8.11, 33.16], [8.9, 10.17, 31.87], [6.75, 9.81, 30.39], [4.6, 9.11, 50.55], [5.21, 11.12, 49.12], [3.09, 10.75, 47.69], [4.62, 9.24, 44.76], [5.22, 11.24, 43.33], [3.11, 10.88, 41.89], [4.62, 9.24, 38.9], [5.22, 11.24, 37.47], [3.11, 10.88, 36.03], [4.62, 9.35, 33.2], [5.3, 11.4, 31.89], [3.15, 11.04, 30.38], [0.97, 10.29, 50.55], [1.58, 12.3, 49.12], [9.45, 11.93, 47.69], [0.99, 10.42, 44.76], [1.59, 12.42, 43.33], [9.46, 12.06, 41.89], [0.99, 10.42, 38.9], [1.59, 12.42, 37.47], [9.46, 12.06, 36.03], [1.04, 10.6, 33.18], [1.52, 12.66, 31.73], [9.45, 12.14, 30.27], [9.14, 4.39, 50.55], [9.75, 6.4, 49.12], [7.63, 6.03, 47.69], [9.16, 4.52, 44.76], [9.76, 6.51, 43.33], [7.65, 6.15, 41.89], [9.16, 4.52, 38.9], [9.76, 6.51, 37.47], [7.65, 6.15, 36.03], [9.14, 4.61, 33.0], [9.78, 6.63, 31.64], [7.62, 6.35, 30.15], [5.51, 5.57, 50.55], [6.11, 7.58, 49.12], [4.0, 7.21, 47.69], [5.52, 5.7, 44.76], [6.13, 7.7, 43.33], [4.02, 7.33, 41.89], [5.52, 5.7, 38.9], [6.13, 7.7, 37.47], [4.02, 7.33, 36.03], [5.51, 5.73, 33.06], [6.13, 7.8, 31.83], [4.06, 7.52, 30.25], [1.88, 6.75, 50.55], [2.48, 8.76, 49.12], [0.37, 8.39, 47.69], [1.89, 6.88, 44.76], [2.5, 8.88, 43.33], [0.39, 8.51, 41.89], [1.89, 6.88, 38.9], [2.5, 8.88, 37.47], [0.39, 8.51, 36.03], [1.89, 6.92, 33.1], [2.49, 8.98, 31.83], [0.39, 8.71, 30.34], [6.42, 2.02, 50.55], [7.02, 4.03, 49.12], [4.91, 3.66, 47.69], [6.43, 2.15, 44.76], [7.04, 4.15, 43.33], [4.93, 3.79, 41.89], [6.43, 2.15, 38.9], [7.04, 4.15, 37.47], [4.93, 3.79, 36.03], [6.37, 2.29, 32.99], [7.06, 4.26, 31.58], [4.93, 3.95, 30.04], [2.79, 3.21, 50.55], [3.39, 5.21, 49.12], [1.28, 4.85, 47.69], [2.8, 3.33, 44.76], [3.41, 5.33, 43.33], [1.29, 4.97, 41.89], [2.8, 3.33, 38.9], [3.41, 5.33, 37.47], [1.29, 4.97, 36.03], [2.81, 3.42, 32.96], [3.41, 5.45, 31.61], [1.3, 5.15, 30.12]], "relaxed_positions_A": [[2.06, 5.46, 7.05], [2.89, 3.46, 7.42], [9.08, 4.78, 8.26], [4.71, 3.88, 8.58], [1.55, 2.73, 9.01], [2.1, 6.17, 9.06], [8.72, 8.34, 9.24], [6.65, 7.5, 9.46], [9.95, 12.92, 10.02], [3.83, 5.17, 10.04], [6.99, 0.93, 10.27], [1.7, 4.38, 10.42], [8.32, 6.6, 10.65], [8.81, 10.0, 10.6], [7.95, 2.84, 10.77], [5.65, 8.83, 10.82], [3.97, 2.03, 11.21], [1.33, 8.31, 11.75], [9.69, 2.36, 12.02], [7.35, 9.34, 12.09], [6.57, 3.61, 12.27], [6.95, 0.13, 12.29], [3.65, 11.07, 12.41], [8.29, 7.41, 12.63], [1.54, 11.88, 12.69], [5.14, 6.48, 12.98], [8.66, 1.06, 13.41], [1.96, 5.66, 13.6], [6.59, 1.92, 13.64], [3.25, 12.89, 13.71], [3.72, 9.43, 13.84], [2.86, 3.7, 13.98], [0.6, 10.6, 14.12], [8.87, 4.54, 14.39], [6.34, 11.03, 14.95], [4.63, 4.1, 15.21], [2.36, 10.2, 15.36], [1.5, 2.93, 15.5], [1.98, 6.39, 15.63], [8.62, 8.42, 15.7], [3.27, 12.17, 15.73], [6.5, 7.6, 15.95], [0.1, 0.0, 16.3], [3.69, 5.39, 16.65], [6.92, 0.83, 16.87], [1.57, 4.57, 16.9], [8.21, 6.6, 16.97], [8.69, 10.06, 17.1], [7.83, 2.8, 17.24], [5.57, 8.89, 17.39], [3.85, 1.96, 17.66], [1.32, 8.46, 18.21], [9.59, 2.39, 18.48], [7.33, 9.29, 18.63], [6.47, 3.56, 18.77], [6.94, 0.11, 18.9], [3.6, 11.07, 18.97], [8.24, 7.32, 19.0], [1.48, 11.89, 19.22], [5.07, 6.5, 19.57], [8.66, 1.1, 19.92], [1.9, 5.67, 20.14], [6.54, 1.92, 20.17], [3.2, 12.89, 20.24], [3.67, 9.43, 20.37], [2.81, 3.7, 20.51], [0.55, 10.6, 20.66], [8.82, 4.54, 20.93], [6.29, 11.03, 21.48], [4.57, 4.1, 21.75], [2.31, 10.2, 21.9], [1.45, 2.93, 22.04], [1.99, 6.38, 22.16], [8.63, 8.39, 22.27], [3.21, 12.17, 22.28], [6.52, 7.55, 22.42], [0.03, 13.03, 22.89], [3.69, 5.41, 23.23], [6.87, 0.95, 23.4], [1.56, 4.58, 23.47], [8.12, 6.59, 23.62], [8.59, 10.1, 23.62], [7.8, 2.92, 23.87], [5.47, 8.85, 23.75], [3.9, 1.94, 24.11], [0.99, 8.21, 24.54], [9.48, 2.4, 25.17], [7.13, 9.35, 25.08], [6.33, 3.69, 25.36], [6.69, 0.21, 25.4], [3.61, 10.76, 25.18], [7.96, 7.4, 25.62], [1.73, 11.62, 25.98], [5.72, 6.02, 27.61], [8.41, 1.18, 26.56], [6.33, 2.04, 26.73], [3.6, 11.94, 27.11], [3.72, 8.69, 26.14], [0.57, 10.18, 27.07], [7.51, 11.31, 27.87], [2.1, 8.84, 27.72], [3.88, 9.97, 28.12], [0.03, 0.79, 50.64], [0.64, 2.8, 49.21], [8.51, 2.43, 47.78], [0.05, 0.92, 44.85], [0.65, 2.92, 43.42], [8.53, 2.56, 41.98], [0.05, 0.92, 38.99], [0.65, 2.92, 37.56], [8.53, 2.56, 36.12], [0.06, 1.08, 33.11], [0.68, 3.04, 31.57], [8.53, 2.65, 30.15], [7.3, 11.42, 50.64], [7.9, 0.44, 49.21], [5.79, 0.07, 47.78], [7.31, 11.55, 44.85], [7.92, 0.56, 43.42], [5.8, 0.2, 41.98], [7.31, 11.55, 38.99], [7.92, 0.56, 37.56], [5.8, 0.2, 36.12], [7.34, 11.71, 33.22], [7.93, 0.7, 31.7], [5.85, 0.21, 30.19], [3.66, 12.6, 50.64], [4.27, 1.62, 49.21], [2.16, 1.25, 47.78], [3.68, 12.73, 44.85], [4.28, 1.74, 43.42], [2.17, 1.38, 41.98], [3.68, 12.73, 38.99], [4.28, 1.74, 37.56], [2.17, 1.38, 36.12], [3.7, 12.93, 33.15], [4.29, 1.86, 31.56], [2.17, 1.44, 30.15], [8.2, 7.88, 50.64], [8.81, 9.89, 49.21], [6.7, 9.52, 47.78], [8.22, 8.01, 44.85], [8.82, 10.01, 43.42], [6.71, 9.65, 41.98], [8.22, 8.01, 38.99], [8.82, 10.01, 37.56], [6.71, 9.65, 36.12], [8.26, 8.05, 33.2], [8.87, 10.12, 31.87], [6.74, 9.73, 30.38], [4.57, 9.06, 50.64], [5.18, 11.07, 49.21], [3.07, 10.7, 47.78], [4.59, 9.19, 44.85], [5.19, 11.19, 43.42], [3.08, 10.83, 41.98], [4.59, 9.19, 38.99], [5.19, 11.19, 37.56], [3.08, 10.83, 36.12], [4.61, 9.27, 33.24], [5.22, 11.34, 31.86], [3.12, 10.95, 30.39], [0.94, 10.24, 50.64], [1.55, 12.25, 49.21], [9.42, 11.88, 47.78], [0.96, 10.37, 44.85], [1.56, 12.37, 43.42], [9.44, 12.01, 41.98], [0.96, 10.37, 38.99], [1.56, 12.37, 37.56], [9.44, 12.01, 36.12], [0.99, 10.51, 33.24], [1.58, 12.54, 31.76], [9.45, 12.08, 30.29], [9.11, 4.34, 50.64], [9.72, 6.34, 49.21], [7.6, 5.98, 47.78], [9.13, 4.47, 44.85], [9.73, 6.46, 43.42], [7.62, 6.1, 41.98], [9.13, 4.47, 38.99], [9.73, 6.46, 37.56], [7.62, 6.1, 36.12], [9.14, 4.53, 33.06], [9.78, 6.56, 31.68], [7.62, 6.28, 30.19], [5.48, 5.52, 50.64], [6.09, 7.53, 49.21], [3.97, 7.16, 47.78], [5.5, 5.65, 44.85], [6.1, 7.65, 43.42], [3.99, 7.28, 41.98], [5.5, 5.65, 38.99], [6.1, 7.65, 37.56], [3.99, 7.28, 36.12], [5.51, 5.66, 33.1], [6.12, 7.74, 31.85], [4.06, 7.44, 30.27], [1.85, 6.7, 50.64], [2.45, 8.71, 49.21], [0.34, 8.34, 47.78], [1.86, 6.83, 44.85], [2.47, 8.83, 43.42], [0.36, 8.46, 41.98], [1.86, 6.83, 38.99], [2.47, 8.83, 37.56], [0.36, 8.46, 36.12], [1.89, 6.87, 33.14], [2.47, 8.96, 31.84], [0.37, 8.64, 30.36], [6.39, 1.97, 50.64], [6.99, 3.98, 49.21], [4.88, 3.61, 47.78], [6.4, 2.1, 44.85], [7.01, 4.1, 43.42], [4.9, 3.74, 41.98], [6.4, 2.1, 38.99], [7.01, 4.1, 37.56], [4.9, 3.74, 36.12], [6.38, 2.22, 33.04], [7.05, 4.19, 31.61], [4.92, 3.89, 30.09], [2.76, 3.15, 50.64], [3.36, 5.16, 49.21], [1.25, 4.8, 47.78], [2.77, 3.28, 44.85], [3.38, 5.28, 43.42], [1.27, 4.92, 41.98], [2.77, 3.28, 38.99], [3.38, 5.28, 37.56], [1.27, 4.92, 36.12], [2.79, 3.36, 33.03], [3.39, 5.38, 31.65], [1.29, 5.08, 30.16]], "largest_force_eV_per_A": 0.128}, "notes_on_the_results": {"warnings": ["Ba₃P₁₄'s bare levels, and so the dipole, are those of its partly filled plane, and may be far from a real surface's. So may the line-up, where the crystals hardly bond.", "The joined cell has next to no gap in r²SCAN, so the offsets depend on how the states there are filled.", "The joined cell has rearranged, moving an atom of P in Ba₃P₁₄ by 2.4 Å, and another search could end elsewhere."]}, "run_times": ["structure search with the learned potential PET-MAD and D3 (234 atoms): 834 s on 16 vCPUs (AMD EPYC).", "r²SCAN+rVV10 potentials and edges of a bulk crystal in our DFT code, 2 runs (3 to 34 atoms): 11 to 13 s each on 16 vCPUs (AMD EPYC, Intel Xeon).", "HSE06 band edges of a bulk crystal in our DFT code (34 atoms): 10 s on 60 vCPUs (AMD EPYC).", "HSE06 band edges of a bulk crystal in our DFT code (3 atoms): 8 s on 16 vCPUs (AMD EPYC).", "r²SCAN+rVV10 relaxation of a slab in our DFT code, 3 runs (102 to 234 atoms): 54 to 1,322 s each on 16 vCPUs (AMD EPYC).", "r²SCAN+rVV10 single point of a slab in our DFT code, 3 runs (102 to 234 atoms): 49 to 159 s each on 16 vCPUs (AMD EPYC)."]}